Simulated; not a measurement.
{"property": "nucleation of a metal on a surface: a small cluster, flat against heaped", "metal": "Nb", "atoms": 6, "substrate": "bare Si(100), with buckled dimers (p(2×2))", "series": ["Nb clusters on bare Si(100), with buckled dimers (p(2×2)), by the number of atoms", "Clusters of 6 atoms on bare Si(100), with buckled dimers (p(2×2)), by the metal", "Clusters of 6 Nb atoms, by the substrate"], "slab": "The slab was cut from the bulk crystal, with 7 atomic layers and an H-capped back. The lowest 2 layers and their H are held. Its cell has 72 atoms. The p(2×2) buckling stands in for the real face's closely related c(4×2).", "method": "Plane-wave PAW DFT, with a dipole correction, a 2×2 k-mesh shifted off Γ and 0.03 eV of Gaussian smearing, from which the energies are extrapolated to none. r²SCAN+rVV10 (cutoff 510 eV) chose the structures. PBEsol (510 eV) and rev-vdW-DF2 (510 eV) relaxed those again wherever they give a value, with no wider search. All are on r²SCAN+rVV10's lattice. HSE06+D3(BJ) (510 eV) gives single points on r²SCAN+rVV10's structures. In the DFT code each final energy had a search for lower electronic states with collinear spins, which doesn't try every magnetic order. There is no spin–orbit, zero-point or thermal term, and no vibrations were calculated. The free atom is in each method's lowest state, which needn't be the real atom's.", "search": "The learned potentials PET-MAD-S v1.6.0 and PET-OMat-S v1.0.0 (with D3) and a third one relaxed 550 random, grown and altered starts, and any that split or came within 4.3 Å of its periodic image was dropped. r²SCAN+rVV10 at 450 eV on a 1×1 k-mesh shifted off Γ began to relax 23 of their low structures, and went on with 8, of which 4 had the full settings. A potential also chose some of the relaxations' steps, but every structure here ends on DFT's own forces (at most 0.06 eV/Å, or 0.08 in the other relaxed methods). In rev-vdW-DF2 the lone adatom is a lower one, at another site or spin than the one that is printed, from a separate search for its diffusion in the same cell. The clusters had no such search, so that is left out of the agreement on the binding's sign.", "definitions": "A cluster is heaped if an atom sits on top of others, or stands over 1.2 Å above one and clearly further from the slab, so an upright one counts. Any other is called flat, and can be tilted, puckered or even three-dimensional. Either may be a saddle. One under which a bond of the slab has parted counts apart, as reacted. Reactions, alloying and defects weren't searched for. But for their difference, the energies are of the lower of flat and heaped, and a positive binding is a gain.", "known_errors": "This method missed our own marks against measurements. In r²SCAN+rVV10, dimers' binding on metals had a median error of 47% (0.09 eV; always guessing the measured median gives 34%), too strong in 6 of 14, with the right sign in 10 of 11 changes over 0.1 eV. Lone atoms' binding, nearly all on metals, had a median error of 26% (0.53 eV; always guessing the measured median gives 15%), too strong in 21 of 26, with the right sign in 48 of 62 changes over 0.1 eV. Whether the flat cluster of six is the lower gave the observed wetting in 50 of 59 pairs, and wrongly said 'wets' in 9 and 'does not wet' in 0, while guessing that metals alone are wetted gets 50. No nitride, silica or passivated face was among these. A search of twice the effort from another seed, on 25 random pairs of this sort, ended over 0.1 eV lower for 8 of 129 structures and as much higher for 1 (by at most 1.2 eV, or 11% of that one's binding against free atoms). It found 6 forms that the first hadn't, and missed 3. With a denser mesh (and a metal one layer thicker) or a wider sheet, the binding per atom of 12 clusters of four against free atoms moved by at most 0.09 eV (2%). Heaped less flat moved by at most 0.11 eV (10% of its mean size), but for one case whose new search missed the lowest heap, by 2.0 eV.", "doubts": ["Some of these results are doubtful; see the notes after them."], "note": "Its flat form's atoms differ in height by 2.0 Å, so that form isn't a level layer.", "energies_eV": {"heaped less flat, for the whole cluster (positive if flat is lower)": {"r²SCAN+rVV10": 0.27, "PBEsol": 0.26, "rev-vdW-DF2": 0.24, "HSE06+D3(BJ)": 0.25}, "binding per atom, against lone adatoms": {"r²SCAN+rVV10": 0.4, "PBEsol": 0.38, "rev-vdW-DF2": 0.52, "HSE06+D3(BJ)": 0.71}, "energy per atom over the bulk metal": {"r²SCAN+rVV10": 0.61, "PBEsol": 0.58, "rev-vdW-DF2": 0.66}, "binding per atom, against free atoms": {"r²SCAN+rVV10": 6.15, "PBEsol": 7.12, "rev-vdW-DF2": 6.69, "HSE06+D3(BJ)": 6.24}, "binding against two clusters, of 4 and 2 atoms": {"r²SCAN+rVV10": 0.59, "PBEsol": 1.29, "rev-vdW-DF2": 1.36, "HSE06+D3(BJ)": 0.89}, "binding against two clusters, of 3 and 3 atoms": {"r²SCAN+rVV10": 1.26, "rev-vdW-DF2": 1.52}}, "agreement_on_the_sign": {"heaped less flat, for the whole cluster (positive if flat is lower)": "all 4 methods agree", "binding per atom, against lone adatoms": "all 3 methods agree"}, "reacted_over_the_lowest_intact_in_r²SCAN+rVV10_eV": -1.14, "structures_in_r²SCAN+rVV10": {"surface_cell_ang": [[10.87, 0.0], [0.0, 10.87]], "flat": {"shape": "three-dimensional", "raised_atoms": 0, "distances_between_neighbours_ang": [2.53, 2.57, 2.68, 2.68, 2.83, 2.83, 2.89, 2.9, 3.17, 3.17, 3.31], "each_atom's_nearest_in_the_slab_ang": ["Si 2.59, Si 2.62, Si 2.66", "Si 2.47, Si 2.57, Si 2.68", "Si 2.59, Si 2.62, Si 2.66", "Si 2.68, Si 2.73, Si 2.73, Si 2.73, Si 2.76, Si 2.76", "Si 2.47, Si 2.57, Si 2.68", "Si 2.61, Si 2.68, Si 2.68, Si 2.78, Si 2.78"], "heights_over_the_clean_slab's_highest_atom_but_H_ang": [0.87, 0.88, 0.87, -1.14, 0.88, -0.83], "largest_move_of_a_slab_atom_but_H_ang": 0.91, "bader_charge_e": 3.34, "atoms'_Hirshfeld_moments_muB": [-0.2, 0.2, -0.2, 0.0, 0.2, 0.1], "moment_of_the_cell_muB": 0.0, "highest_filled_and_lowest_empty_level_on_the_mesh_from_the_vacuum_eV": [-4.33, -4.01], "binding_within_the_cluster_lifted_off_and_frozen_eV": 17.56, "binding_of_that_frozen_cluster_to_the_slab_eV": 19.32, "distance_to_its_periodic_image_ang": 6.8, "atoms_from_its_middle_ang": ["Nb 1.64 -0.15 0.61", "Nb -2.40 -0.58 0.63", "Nb -0.15 1.64 0.61", "Nb -0.42 -0.42 -1.39", "Nb -0.58 -2.40 0.62", "Nb 1.91 1.91 -1.09"], "nearest_slab_atoms_ang": ["Si -2.55 1.68 -0.35", "Si 1.68 -2.55 -0.35", "Si -0.37 -3.15 -1.83", "Si -3.15 -0.37 -1.82", "Si 0.95 0.95 -3.32", "Si -0.63 2.25 -1.89", "Si 2.25 -0.63 -1.89", "Si 0.34 4.08 -0.34", "Si 4.08 0.34 -0.34", "Si -1.28 -4.83 -0.27", "Si -4.83 -1.28 -0.27", "Si -1.81 -1.81 -3.23", "Si 3.66 3.66 -2.90", "Si -0.45 -0.45 -4.57", "Si 5.06 2.20 -1.61", "Si 2.20 5.06 -1.61"]}, "heaped": {"shape": "three-dimensional", "raised_atoms": 1, "distances_between_neighbours_ang": [2.26, 2.6, 2.65, 2.65, 2.77, 2.86, 2.86, 3.05, 3.05, 3.08, 3.22], "each_atom's_nearest_in_the_slab_ang": ["Si 2.51, Si 2.66, Si 2.66, Si 2.75, Si 2.84, Si 2.84", "Si 2.63, Si 2.66, Si 2.66, Si 2.92, Si 2.92, Si 2.93", "Si 2.58, Si 2.58, Si 2.59", "Si 2.72, Si 2.72, Si 2.75, Si 2.75, Si 3.13", "Si 2.58, Si 2.58, Si 2.59", "Si 2.94, Si 2.94"], "heights_over_the_clean_slab's_highest_atom_but_H_ang": [-1.28, -0.87, 0.89, 0.18, 0.89, 1.37], "largest_move_of_a_slab_atom_but_H_ang": 0.89, "bader_charge_e": 3.46, "atoms'_Hirshfeld_moments_muB": [0.0, -0.1, 0.2, -0.1, 0.2, 0.0], "moment_of_the_cell_muB": 0.0, "highest_filled_and_lowest_empty_level_on_the_mesh_from_the_vacuum_eV": [-4.32, -4.04], "binding_within_the_cluster_lifted_off_and_frozen_eV": 17.55, "binding_of_that_frozen_cluster_to_the_slab_eV": 19.07, "distance_to_its_periodic_image_ang": 7.2, "atoms_from_its_middle_ang": ["Nb -0.36 -0.36 -1.48", "Nb 1.89 1.89 -1.07", "Nb 1.76 -0.08 0.69", "Nb -2.28 -2.28 -0.01", "Nb -0.08 1.76 0.69", "Nb -0.93 -0.93 1.17"], "nearest_slab_atoms_ang": ["Si 0.88 0.88 -3.27", "Si -2.41 1.18 -0.25", "Si 1.17 -2.41 -0.25", "Si 2.27 -0.65 -1.78", "Si -0.65 2.27 -1.78", "Si 4.15 0.24 -0.24", "Si 0.24 4.15 -0.24", "Si -1.53 -4.88 -0.30", "Si -4.88 -1.53 -0.30", "Si -0.44 -3.27 -1.80", "Si -3.27 -0.44 -1.80", "Si -1.94 -1.94 -3.10", "Si 3.56 3.56 -2.82", "Si -0.57 -0.58 -4.47", "Si 5.05 2.09 -1.54", "Si 2.09 5.05 -1.54", "Si 2.29 2.29 -4.41"]}, "reacted": {"shape": "three-dimensional", "distances_between_neighbours_ang": [2.63, 2.67, 2.72, 3.08, 3.11, 3.29, 3.34, 3.42, 3.46], "each_atom's_nearest_in_the_slab_ang": ["Si 2.63, Si 2.69, Si 2.70, Si 2.73, Si 2.74, Si 2.81", "Si 2.49, Si 2.49, Si 2.61, Si 2.61, Si 2.74, Si 2.75", "Si 2.45, Si 2.48, Si 2.53, Si 2.63, Si 2.65", "Si 2.49, Si 2.56, Si 2.57, Si 2.67, Si 2.83, Si 2.86", "Si 2.67, Si 2.74, Si 2.75, Si 2.82, Si 2.93", "Si 2.46, Si 2.50, Si 2.56, Si 2.56"], "heights_over_the_clean_slab's_highest_atom_but_H_ang": [-1.3, -1.4, 0.4, -0.39, 0.63, 0.99], "slab_bonds_parted": {"Si–Si": 5}, "largest_move_of_a_slab_atom_but_H_ang": 2.85, "bader_charge_e": 4.83, "atoms'_Hirshfeld_moments_muB": [0.0, 0.0, 0.0, 0.0, 0.0, 0.0], "moment_of_the_cell_muB": 0.0, "highest_filled_and_lowest_empty_level_on_the_mesh_from_the_vacuum_eV": [-4.32, -3.98], "distance_to_its_periodic_image_ang": 6.4, "atoms_from_its_middle_ang": ["Nb -0.04 -0.32 -1.12", "Nb 2.54 1.98 -1.22", "Nb -1.31 2.21 0.58", "Nb -2.49 -1.94 -0.21", "Nb 1.55 0.48 0.81", "Nb -0.25 -2.41 1.17"], "nearest_slab_atoms_ang": ["Si -1.07 -0.09 1.40", "Si -0.15 2.33 -1.62", "Si 1.24 0.92 -3.05", "Si 1.09 3.32 0.29", "Si -4.82 -1.10 0.08", "Si 2.06 -2.24 0.24", "Si -3.66 2.94 0.02", "Si -0.12 -3.12 -1.29", "Si -2.72 0.52 -0.87", "Si -1.54 -4.40 0.20", "Si -1.65 -1.86 -2.64", "Si 3.97 3.76 -2.50", "Si 2.66 -0.62 -1.45", "Si 4.16 0.35 0.31", "Si 5.29 2.17 -1.16", "Si 2.71 2.38 -4.10", "Si -0.29 -0.51 -4.07", "Si 2.45 5.03 -1.01"]}}, "states_in_HSE06+D3(BJ)": {"flat": {"moment_of_the_cell_muB": 0.0, "highest_filled_and_lowest_empty_level_on_the_mesh_from_the_vacuum_eV": [-4.4, -3.73]}, "heaped": {"moment_of_the_cell_muB": 0.0, "highest_filled_and_lowest_empty_level_on_the_mesh_from_the_vacuum_eV": [-4.38, -3.85]}, "clean slab": {"band_edges_from_the_vacuum_on_a_2x2_mesh_through_Gamma_eV": [-5.52, -4.79]}, "D3's_part_of_heaped_less_flat_which_can_jump_with_coordination_eV": -0.03}, "lone_adatom": {"binding_against_the_free_atom_eV": {"r²SCAN+rVV10": 5.75, "PBEsol": 6.75, "rev-vdW-DF2": 6.17, "HSE06+D3(BJ)": 5.53}, "in_r²SCAN+rVV10": {"each_atom's_nearest_in_the_slab_ang": ["Si 2.45, Si 2.45, Si 2.46, Si 2.46, Si 2.64, Si 2.64"], "heights_over_the_clean_slab's_highest_atom_but_H_ang": [0.41], "largest_move_of_a_slab_atom_but_H_ang": 0.69, "bader_charge_e": 0.9, "atoms'_Hirshfeld_moments_muB": [0.8], "moment_of_the_cell_muB": 1.0, "highest_filled_and_lowest_empty_level_on_the_mesh_from_the_vacuum_eV": [-5.06, -4.66]}}, "free_atom's_unpaired_electrons": {"r²SCAN+rVV10": 5.0, "PBEsol": 5.0, "rev-vdW-DF2": 5.0, "HSE06+D3(BJ)": 5.0}, "bulk_metal_cohesive_energy_eV": {"r²SCAN+rVV10": 6.76, "PBEsol": 7.7, "rev-vdW-DF2": 7.34}, "clean_slab_in_r²SCAN+rVV10": {"band_edges_from_the_vacuum_on_a_2x2_mesh_through_Gamma_eV": [-5.36, -4.98]}, "other_runs": "Those of the lone adatom, the clean slab and the other references are in this pair's record of two atoms, and each smaller cluster's in its own.", "notes_on_the_results": {"doubts": ["An atom of the flat cluster of 5 lies 1.1 Å below the slab's highest atom but H, and so in the surface or a hollow of it.", "An atom of the heaped cluster of 5 lies 1.1 Å below the slab's highest atom but H, and so in the surface or a hollow of it.", "An atom of the flat cluster lies 1.1 Å below the slab's highest atom but H, and so in the surface or a hollow of it.", "An atom of the heaped cluster lies 1.3 Å below the slab's highest atom but H, and so in the surface or a hollow of it.", "The lone adatom is only metastable. A separate search found one that stretches or opens a bond of the surface, and is more strongly bound by 0.61 eV in r²SCAN+rVV10 (10% of its binding).", "With 5 Nb, a heaped structure that was about 0.7 eV lower on the rough settings didn't keep that form as it was relaxed further. So the heaped one that is left lies high, and the energies that would rest on it are left out.", "With 2, 3, 5 and 6 Nb a reacted structure lies lower in r²SCAN+rVV10, so the intact ones that the energies use are only metastable.", "The program questioned the state or energy of the lone adatom in HSE06+D3(BJ) (dispersion_reference_change), the flat cluster in r²SCAN+rVV10 (unconfirmed_state), the heaped cluster in HSE06+D3(BJ) (dispersion_reference_change), the free atom in PBEsol (fractionally_occupied_shell), the free atom in rev-vdW-DF2 (fractionally_occupied_shell) and the clean slab in HSE06+D3(BJ) (dispersion_reference_change)."]}, "run_times": ["relaxations with a learned potential, and not DFT, 5 runs (78 atoms): 1 to 36 s each on one shared H100.", "search for a cluster's structures on the learned potential PET-MAD-S v1.6.0 (78 atoms): 524 s on 8 vCPUs (Intel Xeon).", "search for a cluster's structures on the learned potential PET-OMat-S v1.0.0 (78 atoms): 607 s on 8 vCPUs (AMD EPYC).", "r²SCAN+rVV10 points of a first look at a cluster, in the DFT code, 11 runs (78 atoms): 12 to 23 s each on one H100.", "r²SCAN+rVV10 points of a first look at a cluster (first steps chosen on PET-MAD-S v1.6.0, corrected to them), in the DFT code, 5 runs (78 atoms): 20 to 29 s each on one H100.", "r²SCAN+rVV10 points of a first look at a cluster (first steps chosen on PET-OMat-S v1.0.0, corrected to them), in the DFT code, 7 runs (78 atoms): 19 to 34 s each on one H100.", "r²SCAN+rVV10 points that relax a cluster (first steps chosen on PET-OMat-S v1.0.0, corrected to them), in the DFT code, 5 runs (78 atoms): 20 to 44 s each on one H100.", "r²SCAN+rVV10 points that relax a cluster (first steps chosen on PET-MAD-S v1.6.0, corrected to them), in the DFT code, 2 runs (78 atoms): 24 to 28 s each on one H100.", "r²SCAN+rVV10 points that relax a cluster, in the DFT code (78 atoms): 21 s on one H100.", "r²SCAN+rVV10 points that relax a cluster, with the search for lower states (first steps chosen on PET-OMat-S v1.0.0, corrected to them), in the DFT code, 3 runs (78 atoms): 28 to 75 s each on one H100.", "r²SCAN+rVV10 points that relax a cluster, with the search for lower states, in the DFT code (78 atoms): 45 s on one H100.", "PBEsol points that relax a cluster, with the search for lower states (first steps chosen on PET-OMat-S v1.0.0, corrected to them), in the DFT code, 2 runs (78 atoms): 28 s each on one H100.", "rev-vdW-DF2 points that relax a cluster, with the search for lower states (first steps chosen on PET-OMat-S v1.0.0, corrected to them), in the DFT code, 2 runs (78 atoms): 30 s each on one H100.", "HSE06+D3(BJ) single point of a cluster on its slab, with the search for lower states, in the DFT code, 2 runs (78 atoms): 51 to 88 s each on one H100.", "r²SCAN+rVV10 single points of a cluster lifted off its slab, with the search for lower states, in the DFT code, 2 runs (6 atoms): 25 to 30 s each on one H100."]}